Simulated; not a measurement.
{"material": "P-4m2 CdZnTe₂(112) [zincblende (110)] on P-3m1 MgI₂(0001)", "family": "junctions of semiconductors and insulators", "design": {"substrate": "MgI2", "film": "CdZnTe2", "fit": 1}, "method": "One abrupt interface between two stoichiometric slabs in vacuum, at 0 K, with the film strained to the substrate. Indices are on the axes of each space group's standard setting. Each crystal was relaxed beforehand in r²SCAN+rVV10 in VASP. The learned potential PET-MAD ranked its faces and endings, and with D3 chose the arrangement, and but for magnetic metals and some other magnets set the film's thinning and inner displacements and each slab's far face, which DFT holds as they are. r²SCAN+rVV10 in our DFT code (PAW, 480 eV, dipole correction) relaxed up to 6 Å on each side of the interface, and the same atoms of each slab alone, for up to three pairs of endings. The values are those of the pair with the highest work of separation less the cost of its two cuts, which is the potential's less what the bare slabs gain in DFT. Band edges are those of the unstrained bulk crystals in HSE06, plus any spin–orbit shift from r²SCAN in VASP, lined up by the atoms' potentials in each slab's middle, and followed to the interface along any field there.", "check_against_measurements": {"summary": "The valence offsets were compared with published measurements on 103 pairs, whatever face was measured, and the conduction offsets on 40, many of them derived from measured gaps. They were 0.91 and 0.93 eV off (root mean square). Half of the valence offsets were within 0.38 eV, but 19 missed by over 1 eV, and the worst by 3.9 eV. Sorted afterwards, those with a face that is said to be made neutral by a partly filled plane, or with a warning of a field, did no better than predicting no change, and those with a gap of over 6 eV were about 1.2 eV off. The work and the dipole are unchecked. About a fifth of the library was added after this comparison: most of its magnets, ordered alloys and semimetals, every crystal of over 24 atoms, and those with Pr, Nd or a noble gas.", "properties": {"valence offset": {"bar": "missed, with a mean error in a change of 0.92 eV, against a bar of 0.35 and 1.76 for predicting no change", "least_change_taken_as_resolved": "0.95 eV"}, "conduction offset": {"bar": "missed, with a mean error in a change of 0.70 eV, against a bar of 0.35 and 1.42 for predicting no change", "least_change_taken_as_resolved": "0.95 eV"}}}, "warnings": ["CdZnTe₂ is a small ordered cell, which stands for a crystal whose mixed atoms are usually disordered. Its gap and band edges may differ from a random one's by a few tenths of an eV.", "Nothing tests how far the two crystals would react in time, or whether this interface could be grown. Other faces, endings or oxygen contents can give very different values."], "substrate": {"formula": "MgI2", "space_group": "P-3m1", "lattice_lengths_A": [4.155, 4.155, 6.869], "face": "(0001)", "cells_in_the_ending": 1, "outer_planes_before_relaxing": "I, Mg at 1.7 Å", "on_the_relaxed_bare_face": "each element's outermost atom lies at a depth of 0.0 Å for I and 1.7 Å for Mg", "hse06_gap_eV": 4.14, "r2scan_rvv10_gap_without_spin_orbit_coupling_eV": 4.08, "spin_orbit_coupling_included": true, "bare_ionisation_energy_eV": 6.64, "bare_electron_affinity_eV": 2.5}, "film": {"formula": "CdZnTe2", "space_group": "P-4m2", "lattice_lengths_A": [4.431, 4.431, 6.381], "face": "(112)", "cells_in_the_ending": 1, "outer_planes_before_relaxing": "CdZnTe₂, CdZnTe₂ at 2.3 Å", "on_the_relaxed_bare_face": "each element's outermost atom lies at a depth of 0.0 Å for Te, 0.8 Å for Cd and 0.9 Å for Zn", "note": "The lattice lengths are the unstrained crystal's, and the bare levels the strained film's.", "hse06_gap_eV": 1.53, "r2scan_rvv10_gap_without_spin_orbit_coupling_eV": 1.36, "spin_orbit_coupling_included": true, "bare_ionisation_energy_eV": 5.35, "bare_electron_affinity_eV": 3.82}, "fit": "3 cells of CdZnTe₂(112) on 11 of MgI₂(0001), with [20-1] along [5-4-10], in 164.5 Å² and 219 atoms; the film is strained by +1.7% and −3.8% in the plane and +1.5% along its normal", "values": {"valence_offset_eV": 1.44, "conduction_offset_eV": -1.17, "work_of_separation_J_per_m2": 0.16, "shortest_distance_across_A": 3.95, "interface_dipole_eV": 0.14, "alignment": "straddling (type I), with the lower conduction edge in CdZnTe₂ and the higher valence edge in CdZnTe₂"}, "standard_errors": {}, "definitions": {"valence_offset_eV": "The film's valence edge less the substrate's.", "conduction_offset_eV": "The film's conduction edge less the substrate's.", "work_of_separation_J_per_m2": "The energy to part the interface into two relaxed slabs, with the film still strained.", "shortest_distance_across_A": "The shortest distance between an atom of the substrate and one of the film.", "interface_dipole_eV": "How far joining raises the film's levels against the substrate's, from where a common vacuum level puts them."}, "search": ["the learned potential PET-MAD, with D3's dispersion, relaxed 32 placings, and has a work of separation of 0.15 J/m² for this one", "MgI₂ ends, before relaxing and in one cell of its face, in I, Mg at 1.7 Å", "CdZnTe₂ ends, before relaxing and in one cell of its face, in CdZnTe₂, CdZnTe₂ at 2.3 Å", "CdZnTe₂'s indices are on its ordered cell's axes, and its (112) is the (110) face of its parent zincblende"], "other_endings": [], "bonding": "shortest distance across 3.95 Å (Te–I, the film's atom first); contacts within 1.17 times their covalent radii and 0.7 Å of both atoms' shortest: none", "structure": {"cell_A": [[-2.078, 10.796, 0.0], [-14.544, -3.599, 0.0], [0.0, 0.0, 56.0]], "symbols": "I Mg I I Mg I I Mg I I Mg I I Mg I I Mg I I Mg I I Mg I I Mg I I Mg I I Mg I I Mg I I Mg I I Mg I I Mg I I Mg I I Mg I I Mg I I Mg I I Mg I I Mg I I Mg I I Mg I I Mg I I Mg I I Mg I I Mg I I Mg I I Mg I I Mg I I Mg I I Mg I I Mg I Te Cd Zn Te Te Cd Zn Te Te Cd Zn Te Te Cd Zn Te Te Cd Zn Te Te Cd Zn Te Te Cd Zn Te Te Cd Zn Te Te Cd Zn Te Te Cd Zn Te Te Cd Zn Te Te Cd Zn Te Te Cd Zn Te Te Cd Zn Te Te Cd Zn Te Te Cd Zn Te Te Cd Zn Te Te Cd Zn Te Te Cd Zn Te Te Cd Zn Te Te Cd Zn Te Te Cd Zn Te Te Cd Zn Te Te Cd Zn Te Te Cd Zn Te Te Cd Zn Te Te Cd Zn Te Te Cd Zn Te Te Cd Zn Te Te Cd Zn Te", "substrate_atoms": 99, "positions_from_the_learned_potential_A": [[-10.39, 1.2, 7.31], [-12.47, -0.01, 8.96], [-12.47, 2.39, 10.62], [-10.39, 1.2, 14.14], [-12.47, 0.0, 15.81], [-12.47, 2.4, 17.47], [-10.4, 1.18, 20.95], [-12.47, 0.0, 22.62], [-12.45, 2.41, 24.28], [-12.47, 4.79, 7.31], [-14.55, 3.59, 8.96], [-14.55, 5.99, 10.62], [-12.47, 4.8, 14.14], [-14.54, 3.6, 15.81], [-14.54, 6.0, 17.47], [-12.48, 4.8, 20.98], [-14.56, 3.6, 22.66], [-14.56, 6.0, 24.32], [-6.24, 1.2, 7.31], [-8.32, -0.01, 8.96], [-8.32, 2.39, 10.62], [-6.23, 1.2, 14.14], [-8.31, 0.0, 15.81], [-8.31, 2.4, 17.47], [-6.23, 1.19, 21.0], [-8.33, -0.01, 22.64], [-8.35, 2.37, 24.27], [-8.31, 4.79, 7.31], [-10.39, 3.59, 8.96], [-10.39, 5.99, 10.62], [-8.31, 4.8, 14.14], [-10.39, 3.6, 15.81], [-10.39, 6.0, 17.47], [-8.31, 4.78, 20.96], [-10.39, 3.59, 22.59], [-10.37, 6.0, 24.26], [-10.39, 8.39, 7.31], [-12.47, 7.19, 8.96], [-10.39, -1.2, 10.62], [-10.39, 8.4, 14.14], [-12.47, 7.2, 15.81], [-10.39, -1.2, 17.47], [-10.4, 8.4, 20.98], [-12.49, 7.2, 22.64], [-10.42, -1.21, 24.29], [-2.08, 1.2, 7.31], [-4.16, -0.01, 8.96], [-4.16, 2.39, 10.62], [-2.08, 1.2, 14.14], [-4.16, 0.0, 15.81], [-4.16, 2.4, 17.47], [-2.08, 1.2, 21.0], [-4.16, -0.01, 22.65], [-4.16, 2.38, 24.33], [-4.16, 4.79, 7.31], [-6.24, 3.59, 8.96], [-6.24, 5.99, 10.62], [-4.16, 4.8, 14.14], [-6.23, 3.6, 15.81], [-6.23, 6.0, 17.47], [-4.16, 4.79, 21.01], [-6.25, 3.58, 22.65], [-6.25, 5.97, 24.3], [-6.24, 8.39, 7.31], [-8.32, 7.19, 8.96], [-6.24, -1.2, 10.62], [-6.23, 8.4, 14.14], [-8.31, 7.2, 15.81], [-6.23, -1.2, 17.47], [-6.24, 8.38, 20.98], [-8.31, 7.19, 22.62], [-6.23, -1.21, 24.31], [-12.47, -2.4, 7.31], [-2.08, 10.79, 8.96], [-14.55, -1.2, 10.62], [-12.47, -2.4, 14.14], [0.0, 0.0, 15.81], [-14.54, -1.2, 17.47], [-12.48, -2.41, 20.97], [-2.08, 10.79, 22.65], [-14.53, -1.18, 24.29], [-14.55, 1.2, 7.31], [-2.08, 3.59, 8.96], [-2.08, 5.99, 10.62], [-14.54, 1.2, 14.14], [-2.08, 3.6, 15.81], [-2.08, 6.0, 17.47], [-14.57, 1.21, 20.99], [-2.09, 3.6, 22.66], [-2.09, 6.0, 24.35], [-2.08, 8.39, 7.31], [-4.16, 7.19, 8.96], [-4.16, 9.59, 10.62], [-2.08, 8.4, 14.14], [-4.16, 7.2, 15.81], [-4.16, 9.6, 17.47], [-2.09, 8.38, 20.99], [-4.16, 7.18, 22.66], [-4.16, 9.58, 24.29], [-2.75, 4.44, 48.69], [-13.72, 6.58, 47.88], [-15.43, 2.42, 47.84], [-15.83, 4.89, 48.53], [-13.6, 1.63, 46.19], [-4.05, 4.85, 46.23], [-2.37, 9.07, 46.21], [-11.92, 5.67, 46.0], [-15.55, 4.92, 43.99], [-15.05, 2.16, 43.87], [-13.32, 6.35, 43.87], [-2.8, 4.15, 43.78], [-11.92, 5.79, 41.7], [-2.42, 9.02, 41.6], [-4.16, 4.81, 41.61], [-13.72, 1.41, 41.51], [-2.76, 4.25, 39.43], [-13.35, 6.28, 39.33], [-15.08, 2.08, 39.34], [-15.64, 4.67, 39.24], [-13.69, 1.51, 37.16], [-4.19, 4.74, 37.06], [-2.46, 8.93, 37.07], [-12.02, 5.53, 36.97], [-15.61, 4.77, 34.89], [-15.11, 2.01, 34.8], [-13.38, 6.2, 34.8], [-2.86, 4.0, 34.71], [-12.01, 5.67, 32.6], [-2.53, 8.9, 32.58], [-4.24, 4.66, 32.56], [-13.78, 1.27, 32.43], [-2.81, 4.1, 30.42], [-13.39, 6.13, 30.15], [-15.14, 1.93, 30.22], [-15.71, 4.53, 30.26], [-14.01, 1.54, 27.89], [-13.68, -1.14, 28.48], [-2.94, 8.98, 28.59], [-12.17, 5.41, 27.74], [-11.75, -1.56, 48.69], [-8.18, 4.19, 47.88], [-9.89, 0.02, 47.84], [-10.29, 2.49, 48.53], [-8.06, -0.76, 46.19], [-13.06, -1.14, 46.23], [-11.37, 3.07, 46.21], [-6.37, 3.27, 46.0], [-10.01, 2.53, 43.99], [-9.51, -0.24, 43.87], [-7.78, 3.95, 43.87], [-11.8, -1.85, 43.78], [-6.38, 3.39, 41.7], [-11.43, 3.02, 41.6], [-13.16, -1.19, 41.61], [-8.18, -0.99, 41.51], [-11.77, -1.75, 39.43], [-7.81, 3.88, 39.33], [-9.54, -0.32, 39.34], [-10.1, 2.27, 39.24], [-8.14, -0.89, 37.16], [-13.19, -1.25, 37.06], [-11.46, 2.94, 37.07], [-6.48, 3.13, 36.97], [-10.07, 2.38, 34.89], [-9.57, -0.39, 34.8], [-7.84, 3.8, 34.8], [-11.86, -2.0, 34.71], [-6.49, 3.27, 32.59], [-11.51, 2.91, 32.57], [-13.23, -1.33, 32.56], [-8.25, -1.13, 32.42], [-11.81, -1.89, 30.4], [-7.83, 3.73, 30.12], [-9.59, -0.46, 30.2], [-10.16, 2.14, 30.23], [-8.43, -0.84, 27.88], [-10.23, 7.25, 28.47], [-11.97, 2.97, 28.58], [-6.56, 3.02, 27.73], [-8.29, 6.83, 48.69], [-2.64, 1.79, 47.88], [-6.43, 8.42, 47.84], [-4.75, 0.09, 48.53], [-4.6, 7.63, 46.19], [-9.59, 7.25, 46.23], [-5.83, 0.67, 46.21], [-0.83, 0.87, 46.0], [-4.47, 0.13, 43.99], [-6.04, 8.16, 43.87], [-2.24, 1.55, 43.87], [-8.34, 6.55, 43.78], [-0.84, 0.99, 41.7], [-5.89, 0.62, 41.6], [-9.7, 7.21, 41.61], [-4.72, 7.41, 41.51], [-8.3, 6.65, 39.43], [-2.27, 1.48, 39.33], [-6.08, 8.07, 39.34], [-4.56, -0.13, 39.24], [-4.68, 7.51, 37.16], [-9.73, 7.14, 37.06], [-5.92, 0.54, 37.07], [-0.94, 0.73, 36.97], [-4.52, -0.02, 34.89], [-6.11, 8.01, 34.8], [-2.3, 1.4, 34.8], [-8.4, 6.39, 34.71], [-0.93, 0.87, 32.6], [-5.98, 0.51, 32.57], [-9.77, 7.07, 32.55], [-4.8, 7.26, 32.42], [-8.36, 6.5, 30.39], [-2.29, 1.33, 30.14], [-6.13, 7.92, 30.19], [-4.61, -0.27, 30.25], [-4.97, 7.54, 27.87], [-4.64, 4.87, 28.49], [-6.39, 0.59, 28.58], [-1.05, 0.61, 27.73]], "relaxed_positions_A": [[-10.39, 1.2, 7.31], [-12.47, -0.01, 8.96], [-12.47, 2.39, 10.62], [-10.39, 1.2, 14.14], [-12.47, 0.0, 15.81], [-12.47, 2.4, 17.47], [-10.4, 1.18, 20.95], [-12.47, 0.0, 22.62], [-12.45, 2.41, 24.28], [-12.47, 4.79, 7.31], [-14.55, 3.59, 8.96], [-14.55, 5.99, 10.62], [-12.47, 4.8, 14.14], [-14.54, 3.6, 15.81], [-14.54, 6.0, 17.47], [-12.48, 4.8, 20.98], [-14.56, 3.6, 22.66], [-14.56, 6.0, 24.32], [-6.24, 1.2, 7.31], [-8.32, -0.01, 8.96], [-8.32, 2.39, 10.62], [-6.23, 1.2, 14.14], [-8.31, 0.0, 15.81], [-8.31, 2.4, 17.47], [-6.23, 1.19, 21.0], [-8.33, -0.01, 22.64], [-8.35, 2.37, 24.27], [-8.31, 4.79, 7.31], [-10.39, 3.59, 8.96], [-10.39, 5.99, 10.62], [-8.31, 4.8, 14.14], [-10.39, 3.6, 15.81], [-10.39, 6.0, 17.47], [-8.31, 4.78, 20.96], [-10.39, 3.59, 22.59], [-10.37, 6.0, 24.26], [-10.39, 8.39, 7.31], [-12.47, 7.19, 8.96], [-10.39, -1.2, 10.62], [-10.39, 8.4, 14.14], [-12.47, 7.2, 15.81], [-10.39, -1.2, 17.47], [-10.4, 8.4, 20.98], [-12.49, 7.2, 22.64], [-10.42, -1.21, 24.29], [-2.08, 1.2, 7.31], [-4.16, -0.01, 8.96], [-4.16, 2.39, 10.62], [-2.08, 1.2, 14.14], [-4.16, 0.0, 15.81], [-4.16, 2.4, 17.47], [-2.08, 1.2, 21.0], [-4.16, -0.01, 22.65], [-4.16, 2.38, 24.33], [-4.16, 4.79, 7.31], [-6.24, 3.59, 8.96], [-6.24, 5.99, 10.62], [-4.16, 4.8, 14.14], [-6.23, 3.6, 15.81], [-6.23, 6.0, 17.47], [-4.16, 4.79, 21.01], [-6.25, 3.58, 22.65], [-6.25, 5.97, 24.3], [-6.24, 8.39, 7.31], [-8.32, 7.19, 8.96], [-6.24, -1.2, 10.62], [-6.23, 8.4, 14.14], [-8.31, 7.2, 15.81], [-6.23, -1.2, 17.47], [-6.24, 8.38, 20.98], [-8.31, 7.19, 22.62], [-6.23, -1.21, 24.31], [-12.47, -2.4, 7.31], [-2.08, 10.79, 8.96], [-14.55, -1.2, 10.62], [-12.47, -2.4, 14.14], [0.0, 0.0, 15.81], [-14.54, -1.2, 17.47], [-12.48, -2.41, 20.97], [-2.08, 10.79, 22.65], [-14.53, -1.18, 24.29], [-14.55, 1.2, 7.31], [-2.08, 3.59, 8.96], [-2.08, 5.99, 10.62], [-14.54, 1.2, 14.14], [-2.08, 3.6, 15.81], [-2.08, 6.0, 17.47], [-14.57, 1.21, 20.99], [-2.09, 3.6, 22.66], [-2.09, 6.0, 24.35], [-2.08, 8.39, 7.31], [-4.16, 7.19, 8.96], [-4.16, 9.59, 10.62], [-2.08, 8.4, 14.14], [-4.16, 7.2, 15.81], [-4.16, 9.6, 17.47], [-2.09, 8.38, 20.99], [-4.16, 7.18, 22.66], [-4.16, 9.58, 24.29], [-2.75, 4.44, 48.69], [-13.72, 6.58, 47.88], [-15.43, 2.42, 47.84], [-15.83, 4.89, 48.53], [-13.6, 1.63, 46.19], [-4.05, 4.85, 46.23], [-2.37, 9.07, 46.21], [-11.92, 5.67, 46.0], [-15.55, 4.92, 43.99], [-15.05, 2.16, 43.87], [-13.32, 6.35, 43.87], [-2.8, 4.15, 43.78], [-11.92, 5.79, 41.7], [-2.42, 9.02, 41.6], [-4.16, 4.81, 41.61], [-13.72, 1.41, 41.51], [-2.76, 4.25, 39.43], [-13.35, 6.28, 39.33], [-15.08, 2.08, 39.34], [-15.64, 4.67, 39.24], [-13.69, 1.51, 37.16], [-4.19, 4.74, 37.06], [-2.46, 8.93, 37.07], [-12.02, 5.53, 36.97], [-15.61, 4.77, 34.89], [-15.11, 2.01, 34.8], [-13.38, 6.2, 34.8], [-2.86, 4.0, 34.71], [-12.01, 5.67, 32.6], [-2.53, 8.9, 32.58], [-4.24, 4.66, 32.56], [-13.78, 1.27, 32.43], [-2.81, 4.1, 30.42], [-13.39, 6.13, 30.15], [-15.14, 1.93, 30.22], [-15.71, 4.53, 30.26], [-14.01, 1.54, 27.89], [-13.68, -1.14, 28.48], [-2.94, 8.98, 28.59], [-12.17, 5.41, 27.74], [-11.75, -1.56, 48.69], [-8.18, 4.19, 47.88], [-9.89, 0.02, 47.84], [-10.29, 2.49, 48.53], [-8.06, -0.76, 46.19], [-13.06, -1.14, 46.23], [-11.37, 3.07, 46.21], [-6.37, 3.27, 46.0], [-10.01, 2.53, 43.99], [-9.51, -0.24, 43.87], [-7.78, 3.95, 43.87], [-11.8, -1.85, 43.78], [-6.38, 3.39, 41.7], [-11.43, 3.02, 41.6], [-13.16, -1.19, 41.61], [-8.18, -0.99, 41.51], [-11.77, -1.75, 39.43], [-7.81, 3.88, 39.33], [-9.54, -0.32, 39.34], [-10.1, 2.27, 39.24], [-8.14, -0.89, 37.16], [-13.19, -1.25, 37.06], [-11.46, 2.94, 37.07], [-6.48, 3.13, 36.97], [-10.07, 2.38, 34.89], [-9.57, -0.39, 34.8], [-7.84, 3.8, 34.8], [-11.86, -2.0, 34.71], [-6.49, 3.27, 32.59], [-11.51, 2.91, 32.57], [-13.23, -1.33, 32.56], [-8.25, -1.13, 32.42], [-11.81, -1.89, 30.4], [-7.83, 3.73, 30.12], [-9.59, -0.46, 30.2], [-10.16, 2.14, 30.23], [-8.43, -0.84, 27.88], [-10.23, 7.25, 28.47], [-11.97, 2.97, 28.58], [-6.56, 3.02, 27.73], [-8.29, 6.83, 48.69], [-2.64, 1.79, 47.88], [-6.43, 8.42, 47.84], [-4.75, 0.09, 48.53], [-4.6, 7.63, 46.19], [-9.59, 7.25, 46.23], [-5.83, 0.67, 46.21], [-0.83, 0.87, 46.0], [-4.47, 0.13, 43.99], [-6.04, 8.16, 43.87], [-2.24, 1.55, 43.87], [-8.34, 6.55, 43.78], [-0.84, 0.99, 41.7], [-5.89, 0.62, 41.6], [-9.7, 7.21, 41.61], [-4.72, 7.41, 41.51], [-8.3, 6.65, 39.43], [-2.27, 1.48, 39.33], [-6.08, 8.07, 39.34], [-4.56, -0.13, 39.24], [-4.68, 7.51, 37.16], [-9.73, 7.14, 37.06], [-5.92, 0.54, 37.07], [-0.94, 0.73, 36.97], [-4.52, -0.02, 34.89], [-6.11, 8.01, 34.8], [-2.3, 1.4, 34.8], [-8.4, 6.39, 34.71], [-0.93, 0.87, 32.6], [-5.98, 0.51, 32.57], [-9.77, 7.07, 32.55], [-4.8, 7.26, 32.42], [-8.36, 6.5, 30.39], [-2.29, 1.33, 30.14], [-6.13, 7.92, 30.19], [-4.61, -0.27, 30.25], [-4.97, 7.54, 27.87], [-4.64, 4.87, 28.49], [-6.39, 0.59, 28.58], [-1.05, 0.61, 27.73]], "largest_force_eV_per_A": 0.071}, "run_times": ["structure search with the learned potential PET-MAD and D3 (219 atoms): 334 s on 16 vCPUs (AMD EPYC).", "r²SCAN+rVV10 potentials and edges of a bulk crystal in our DFT code, 2 runs (3 to 4 atoms): 5 s each on 16 vCPUs (AMD EPYC).", "HSE06 band edges of a bulk crystal in our DFT code, 2 runs (3 to 4 atoms): 6 to 8 s each on 16 vCPUs (AMD EPYC).", "r²SCAN+rVV10 relaxation of a slab in our DFT code, 3 runs (99 to 219 atoms): 74 to 944 s each on 16 vCPUs (AMD EPYC, Intel Xeon).", "r²SCAN+rVV10 single point of a slab in our DFT code (219 atoms): 245 s on 60 vCPUs (Intel Xeon).", "r²SCAN+rVV10 single point of a slab in our DFT code, 2 runs (99 to 120 atoms): 95 to 177 s each on 16 vCPUs (AMD EPYC, Intel Xeon).", "r²SCAN+rVV10 single point of a slab in our DFT code, with no result as it stopped with an error, 2 runs: 622 to 657 s each on 16 vCPUs (Intel Xeon)."]}